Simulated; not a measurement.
{"property": "local vibrational modes of a defect", "host": "monoclinic HfO₂", "formula": "HfO2", "defect": "C on a site of O paired with Sr on a site of Hf", "symbol": "C_O–Sr_Hf", "charge": "-2", "space_group_of_the_host": "P2_1/c", "series": ["Local modes of C on a site of O paired with another defect, in monoclinic HfO₂", "Local modes of C_O–Sr_Hf in monoclinic HfO₂, by charge", "Local modes of C_O–Sr_Hf(-2) across hosts"], "method": "Every value is calculated by DFT, and not measured, in the plane-wave PAW program VASP 6.6.1, and is in the meta-GGA r²SCAN unless it's under another method's name. The cell has 96 sites, on the lattice of r²SCAN in our DFT code, with one mean-value k-point, a cutoff of 500 eV and the PAW files C_GW_new, Hf_sv_GW, O_GW_new and Sr_sv_GW. Its charge has a uniform background, and its forces no correction for that. Each run began with a rough one in PBEsol, from neutral atoms, whose mismatch in charge can set off a BRMIX warning there. The form and spin that it starts from were the lowest at this charge in HSE06, in a search of many sites, shapes and spins in our DFT code, on an earlier build, in which this charge is stable for some Fermi levels. That leaves out states whose carrier spreads into the host's bands. Such a search misses a lower form in about 4% of cases. r²SCAN relaxed that start, and moved the light atom (C#1) by ±0.02 Å along three axes. The other force constants began as the perfect supercell's in r²SCAN, with guessed springs for new bonds. Those that a local mode needs were then calculated, by further moves along it, until at least 95% of it lay along calculated moves. That analysis is by our own code. To compare methods, the screened hybrid HSE06 and the GGAs PBEsol and RPBE were each set to relax the defect in that cell, and to move it there along the highest of those modes, up to three (only the highest of a degenerate set), allowing for a small change in their shape. All keep that one lattice. Each method's own would change its values. There is no dispersion term, spin–orbit coupling, temperature or zero-point expansion of the lattice.", "lab_check": "For modes of heavier atoms, r²SCAN passed a check against 45 measured lines in semiconductors, with none in an oxide. It found no mode for one. Its harmonic values of the rest were 2.0% off on average and 9% at worst, and its changes between defects in one host were 8% off, with the right sign in 269 of the 270 that were over 3%. HSE06 was about 2% off, and PBEsol and RPBE 3 to 4% too low. Over both H and heavier atoms, 45 isotope shifts were 4.6% off. Most of the measured lines were read in abstracts, reviews and tables, and no mode in a gap of the host's bands was among them.", "known_error": "In 95 defects in oxides, nitrides and other crystals with wide gaps, a cell of about twice this size changed local modes by 0.5% on average and 2.6% at most, but for one that relaxed otherwise. A 2×2×2 k-mesh changed those of about 120 defects by 0.2% on average and 3% at most. Harder PAW files at 950 eV changed 115 defects' modes by 0.5% on average and 7% at most. Moving every atom changed three defects' by at most 0.2%. A mode near a band's edge can count as local in one cell and not in another, and one can be missed if it's weakly localised, above all in a gap, or if it lies mostly on a displaced neighbour. Under 1,000 cm⁻¹ HSE06's values, which come from its forces, are now and then rough. ", "definitions": "A local mode here lies outside the perfect crystal's phonon bands (over 1% above their top, or in a gap and 2.5% clear of them), and has at least 30% of its kinetic energy on the light atoms and their neighbours. The defect's other atoms may have modes of their own, which are given apart, and only where they were calculated and lie over 2% above the bands. The point group is that of the atoms within about 3 Å of the defect, to 0.05 Å. Modes that it makes degenerate are given as one, at their mean, since the cell's shape and its k-points can split them, and can lower the point group too. Wavenumbers are harmonic unless they're called anharmonic, and are for each element's commonest isotope. Whether a mode shows in infrared absorption or Raman scattering isn't calculated. A light atom's force constants and own wavenumbers are with every other atom held, along its three principal axes, and aren't lines of a spectrum. Its quartiles are those of the wavenumbers among which its kinetic energy along that axis is shared once all atoms move. Inside the host's bands these are rough, since they rest mostly on the perfect crystal's force constants, and are no sharp lines. A small v is a vacancy.", "notes": ["HSE06 has no values, as by our test it relaxed to another structure, or put the unpaired electrons elsewhere."], "structure_in_r²SCAN": {"shape": "One C lies between the sites, with 1 O at 1.62 Å, 3 Hf at 2.08 to 2.39 Å and 1 Sr at 2.60 Å. One Sr lies 0.36 Å from a 7-fold site of Hf, with 6 O at 2.28 to 2.62 Å and 1 C at 2.60 Å. A 3-fold site of O is empty, 1.03 Å from the C and 1.71 Å from the Sr. Those two atoms are 2.60 Å apart.", "point_group": "C1", "atoms_Å": {"C#1": "0.000 0.000 0.000", "O#2": "-1.244 -0.605 -0.838", "Hf#3": "-0.187 -1.821 0.980", "Hf#4": "0.305 0.584 -2.011", "Hf#5": "-2.173 0.931 0.352", "Sr#6": "2.456 0.718 0.438"}, "largest_force_left_eV/Å": 0.007}, "electrons_in_r²SCAN": {"net_spin_μB": 0, "least_gap_within_one_spin_at_the_k_point_eV": 2.89, "energies_of_other_net_spins_above_it_unrelaxed_eV": {"2 μB": 2.73}}, "top_of_the_host's_phonon_bands_in_r²SCAN": "820 cm⁻¹, from the force constants of a perfect cell of 144 sites. Those lack the long-range field of the longest longitudinal optical waves, which may lie higher, or in a gap. Without that field a gap among the optical bands can also close, and a mode in it then isn't listed.", "local_modes": [{"r²SCAN_wavenumber_cm⁻¹": 894, "degeneracy": 1, "lies": "9% above the host's phonon bands", "motion": "C#1 moves to and fro between Hf#3 and Hf#4, lengthening one distance as it shortens the other: an asymmetric stretch.", "shares_of_its_kinetic_energy": {"C#1": 0.86}, "moves_for_a_longest_of_1": {"C#1": "0.11 0.67 -0.73"}, "changes_of_bonds_with_those_moves": {"C#1–Hf#3": 0.98, "C#1–Hf#4": -0.92, "C#1–Sr#6": -0.17}, "isotopes_in_r²SCAN": [{"change": "¹³C in place of ¹²C at C#1", "wavenumber_cm⁻¹": 865, "shift_cm⁻¹": -29.7}], "by_method_cm⁻¹": {"r²SCAN": 894, "PBEsol": 872, "RPBE": 867}, "methods'_range_as_%_of_their_mean": 3.1}], "light_atoms_in_r²SCAN": [{"atom": "C#1", "neighbours_Å": {"O#2": 1.618, "Hf#3": 2.076, "Hf#4": 2.116, "Hf#5": 2.39, "Sr#6": 2.596}, "principal_axes": [{"axis": "-0.12 -0.67 0.73", "force_constant_eV/Å²": 32.4, "own_wavenumber_cm⁻¹": 857, "quartiles_cm⁻¹": [890, 890, 890]}, {"axis": "0.81 0.35 0.46", "force_constant_eV/Å²": 12.8, "own_wavenumber_cm⁻¹": 538, "quartiles_cm⁻¹": [340, 520, 670]}, {"axis": "-0.57 0.65 0.50", "force_constant_eV/Å²": 8.96, "own_wavenumber_cm⁻¹": 451, "quartiles_cm⁻¹": [340, 440, 510]}]}], "bonds_by_method_Å": {"C#1–O#2": {"r²SCAN": 1.618, "PBEsol": 1.6, "RPBE": 1.635}}, "host_crystal": {"primitive_cell_Å": ["5.1136 0.0000 -0.0068", "0.0000 5.1816 0.0000", "-0.8647 0.0000 5.2237"], "supercell_matrices": {"96 sites": [[0, 0, -2], [2, 0, 1], [-1, -2, 0]]}}, "run_times": ["r²SCAN relaxation, force constants and local modes, in VASP, in the small cell (96 atoms): 4,271 s on 16 vCPUs (AMD EPYC).", "HSE06 relaxation and displacements, in VASP, in the small cell (96 atoms): 5,802 s on 32 vCPUs (AMD EPYC).", "PBEsol relaxation and displacements, in VASP, in the small cell (96 atoms): 1,216 s on 16 vCPUs (AMD EPYC).", "RPBE relaxation and displacements, in VASP, in the small cell (96 atoms): 1,252 s on 16 vCPUs (AMD EPYC).", "r²SCAN single point at another spin, in VASP, in the small cell (96 atoms): 153 s on 32 vCPUs (Intel Xeon)."]}